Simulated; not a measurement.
{"subject": "Segregation of W to the (20-21)[1-210] symmetric tilt boundary of Ru (hcp)", "series": ["Guests at the (20-21)[1-210] symmetric tilt boundary of Ru (hcp), in which the guest changes", "W at the grain boundaries of Ru (hcp), in which the boundary changes", "W at the (20-21)[1-210] symmetric tilt boundary of hcp metals, in which the host changes"], "method": "Plane-wave PAW r²SCAN, at a cutoff of 450 eV, with no spin–orbit coupling, zero-point energy or entropy. The periodic cell has 132 sites and one guest for every 0.72 nm² of the boundary, 8.1 Å from its images. Its size is fixed, and its second boundary, whose atoms are held, is 12.5 Å away. The learned potential PET-MAD proposed forms at the boundary from 23 starts. r²SCAN relaxed 7 of those forms, mostly the likeliest to be lowest. The perfect crystal, in a cell of 96 sites, was searched likewise. The starts had the guest both on sites and in holes, and an atom that it replaces goes to the perfect crystal. A guest beside a vacancy wasn't tried, and a large one may lie lower there. Relaxations ran to 0.015 eV/Å, looser than the program's default, on 5 k-points with a Gaussian smearing of 0.25 eV. Each energy is a single point on 33 k-points, at a smearing of 0.15 eV, with a search for lower electronic states, extrapolated to no smearing. In those the program solves a few k-points and interpolates to the rest, which isn't its default, and the search's trials take a coarser mesh. The other cells' meshes are about as dense. The other methods are such single points on r²SCAN's lowest structures, scaled to their own volume of Ru: PBEsol (360 eV, lengths × 0.9954) and RPBE (360 eV, lengths × 1.0116). Neighbours are an element's atoms up to 1.25 times as far as its nearest. A segregation energy is a form's energy less that of the guest's lowest form in the perfect crystal, so a negative one means that the boundary binds it. Whether the guest would dissolve or precipitate isn't tested.", "known_errors": "In our tests on 14 cases in metals, twice the area moved the lowest segregation energy by 0.04 eV on average (6% of the mean size, and at most 0.20 eV), and the change in the work of separation by 0.05 eV on average (5% of the mean size, and at most 0.39 eV). Harder searches on other potentials found a form over 0.05 eV lower, in the bulk or at the boundary, in none of 40 random cases, and on the faces in 1 of 40.", "lab_check": "This sort missed its lab check, of segregation energies in metals. Differences between guests' enthalpies in one metal were off by 0.43 eV, or 139% of their measured size. The median of three of our higher-energy boundaries stood for a polycrystal. Ours is the lowest site's energy at 0 K, while a measurement is made hot, and averages over many sites.", "clean_boundary": {"method": "r²SCAN", "crystal": "hcp", "disorientation_deg": 30.73, "energy_J_m2": 1.03, "excess_volume_A": 0.12, "work_of_separation_J_m2": 5.5, "roomiest_hole_radius_A": 2.03, "roomiest_hole_radius_in_the_bulk_A": 1.89, "repeat_in_coincidence_cells": 1, "found_by": "A search of 1,447 trials on interatomic potentials, ranked by the learned PET-MAD, varied the grains' slide, the boundary's number of atoms and its repeat, at the crystal's composition. r²SCAN relaxed the lowest candidates, and this is the lowest of those that ended soundly, or the simplest that ties with it."}, "in_the_perfect_crystal": [{"form": "in place of Ru", "r²SCAN": {"site_without_the_guest": {"neighbours": "12 Ru at a mean 2.67 Å", "Voronoi_volume_A3": 13.5}, "guest_to_neighbours_A": {"Ru": [2.65, 2.65, 2.65, 2.65, 2.65, 2.65, 2.72, 2.72, 2.72, 2.72, 2.72, 2.72]}, "guest_Voronoi_volume_A3": 13.7, "largest_move_of_the_host_A": 0.02, "guest_Bader_charge_e": 0.91}}], "at_the_boundary": [{"form": "in place of Ru, on the plane (the roomiest site)", "such_places_per_nm2": 4.18, "r²SCAN": {"site_without_the_guest": {"neighbours": "12 Ru at a mean 2.73 Å", "Voronoi_volume_A3": 14.7}, "guest_to_neighbours_A": {"Ru": [2.67, 2.68, 2.68, 2.68, 2.73, 2.74, 2.75, 2.75, 2.81, 2.81, 2.81, 2.81]}, "guest_Voronoi_volume_A3": 14.8, "largest_move_of_the_host_A": 0.03, "guest_Bader_charge_e": 0.89, "segregation_energy_eV": -0.2}}, {"form": "in place of Ru, on the plane", "such_places_per_nm2": 4.18, "r²SCAN": {"site_without_the_guest": {"neighbours": "12 Ru at a mean 2.66 Å", "Voronoi_volume_A3": 13.4}, "guest_to_neighbours_A": {"Ru": [2.64, 2.65, 2.66, 2.66, 2.67, 2.67, 2.67, 2.67, 2.67, 2.67, 2.77, 2.77]}, "guest_Voronoi_volume_A3": 13.6, "largest_move_of_the_host_A": 0.06, "guest_Bader_charge_e": 0.9, "segregation_energy_eV": -0.14}}, {"form": "in place of Ru, 2.2 Å from the plane", "such_places_per_nm2": 8.37, "r²SCAN": {"site_without_the_guest": {"neighbours": "12 Ru at a mean 2.67 Å", "Voronoi_volume_A3": 13.5}, "guest_to_neighbours_A": {"Ru": [2.63, 2.64, 2.65, 2.66, 2.66, 2.67, 2.67, 2.72, 2.72, 2.73, 2.73, 2.75]}, "guest_Voronoi_volume_A3": 13.7, "largest_move_of_the_host_A": 0.03, "guest_Bader_charge_e": 0.9, "segregation_energy_eV": -0.05}}, {"form": "in place of Ru, 2.4 Å from the plane", "such_places_per_nm2": 8.37, "r²SCAN": {"site_without_the_guest": {"neighbours": "12 Ru at a mean 2.69 Å", "Voronoi_volume_A3": 13.7}, "guest_to_neighbours_A": {"Ru": [2.61, 2.61, 2.63, 2.64, 2.69, 2.69, 2.71, 2.71, 2.76, 2.76, 2.79, 2.8]}, "guest_Voronoi_volume_A3": 13.9, "largest_move_of_the_host_A": 0.04, "guest_Bader_charge_e": 0.9, "segregation_energy_eV": -0.05}}, {"form": "in place of Ru, 3.5 Å from the plane", "such_places_per_nm2": 8.37, "r²SCAN": {"site_without_the_guest": {"neighbours": "12 Ru at a mean 2.67 Å", "Voronoi_volume_A3": 13.5}, "guest_to_neighbours_A": {"Ru": [2.65, 2.65, 2.65, 2.66, 2.66, 2.67, 2.67, 2.68, 2.71, 2.71, 2.74, 2.74]}, "guest_Voronoi_volume_A3": 13.7, "largest_move_of_the_host_A": 0.03, "guest_Bader_charge_e": 0.92, "segregation_energy_eV": -0.04}}, {"form": "in place of Ru, 1.3 Å from the plane", "such_places_per_nm2": 8.37, "r²SCAN": {"site_without_the_guest": {"neighbours": "11 Ru at a mean 2.65 Å", "Voronoi_volume_A3": 13.9}, "guest_to_neighbours_A": {"Ru": [2.63, 2.64, 2.64, 2.65, 2.67, 2.69, 2.69, 2.7, 2.7, 2.72, 2.72]}, "guest_Voronoi_volume_A3": 14.2, "largest_move_of_the_host_A": 0.05, "guest_Bader_charge_e": 0.91, "segregation_energy_eV": 0.03}}, {"form": "in place of Ru, 3.4 Å from the plane (the tightest site)", "such_places_per_nm2": 8.37, "r²SCAN": {"site_without_the_guest": {"neighbours": "12 Ru at a mean 2.66 Å", "Voronoi_volume_A3": 13.3}, "guest_to_neighbours_A": {"Ru": [2.63, 2.64, 2.64, 2.66, 2.66, 2.68, 2.68, 2.69, 2.69, 2.7, 2.71, 2.71]}, "guest_Voronoi_volume_A3": 13.5, "largest_move_of_the_host_A": 0.02, "guest_Bader_charge_e": 0.91, "segregation_energy_eV": 0.08}}], "lowest_form": {"segregation_energy_eV": {"r²SCAN": -0.2, "PBEsol": -0.24, "RPBE": -0.19}, "agreement": "The methods agree on the sign. In r²SCAN, PBEsol and RPBE the boundary binds the guest. They span 0.05 eV, or 21% of the largest."}, "cohesion": {"method": "The cell is parted at the weakest cut that was found for the clean boundary (others may be as weak) by 13 Å of vacuum, with a dipole correction, and relaxed. The change in the work of separation is the guest's energy on the faces less that in its lowest form at the boundary (Rice and Wang's measure), so a positive one strengthens it and a negative one embrittles it. This is ideal brittle parting, with no plasticity, and it matters only as far as the guest gathers there. r²SCAN relaxed 4 of the potential's forms on the faces.", "lab_check": "This sort passed its lab check, of the sign of a guest's effect on cohesion in metals. Most of those measurements are loose, and the size of the change is unchecked.", "doubts": ["Some of these results are doubtful; see the notes after them."], "with_the_guest_in_its_lowest_form_on_or_just_under_either_face": {"form": "in place of Ru, 2.1 Å beneath the outermost plane of a face", "r²SCAN": {"site_without_the_guest": {"neighbours": "12 Ru at a mean 2.65 Å", "Voronoi_volume_A3": 13.1}, "guest_to_neighbours_A": {"Ru": [2.53, 2.6, 2.6, 2.63, 2.63, 2.68, 2.68, 2.68, 2.7, 2.7, 2.76, 2.77]}, "guest_Voronoi_volume_A3": 13.3, "largest_move_of_the_host_A": 0.05, "guest_Bader_charge_e": 1.01, "change_in_work_function_eV": -0.02, "segregation_energy_eV": -0.41}, "change_in_work_of_separation_eV_per_guest": {"r²SCAN": -0.2, "PBEsol": -0.15, "RPBE": -0.19}, "at_this_coverage": {"r²SCAN": {"J_m2": -0.04, "percent_of_the_clean_work": -0.8}}, "agreement": "The methods agree on the sign. In r²SCAN, PBEsol and RPBE it lowers the work of separation of the boundary. They span 0.05 eV, or 25% of the largest."}, "with_the_guest_left_where_that_cut_finds_it": {"form": "in place of Ru, 0.2 Å beneath the outermost plane of a face", "r²SCAN": {"site_without_the_guest": {"neighbours": "8 Ru at a mean 2.63 Å"}, "guest_to_neighbours_A": {"Ru": [2.53, 2.63, 2.63, 2.63, 2.63, 2.64, 2.69, 2.69]}, "largest_move_of_the_host_A": 0.03, "guest_Bader_charge_e": 0.73, "change_in_work_function_eV": -0.02, "segregation_energy_eV": 0.12}, "change_in_work_of_separation_eV_per_guest": {"r²SCAN": 0.33, "PBEsol": 0.31, "RPBE": 0.37}, "at_this_coverage": {"r²SCAN": {"J_m2": 0.07, "percent_of_the_clean_work": 1.3}}, "agreement": "The methods agree on the sign. In r²SCAN, PBEsol and RPBE it raises the work of this parting, which isn't the easiest. They span 0.06 eV, or 16% of the largest."}, "notes_on_the_results": {"doubts": ["In r²SCAN, on the faces, the cell without the guest is magnetic, which may be an artefact."]}}, "structure": {"about": "The lowest form at the boundary, relaxed in r²SCAN, in Å, from the guest outwards. The boundary is normal to z.", "cell": [[8.112, 0.0, 0.0], [-4.056, 8.84, 0.0], [0.0, 0.0, 25.071]], "atoms": "W 0.00 0.00 0.00; Ru -1.35 2.30 0.00; Ru 1.36 2.30 0.00; Ru 2.68 0.01 0.00; Ru -2.68 0.01 0.00; Ru 0.00 -2.47 1.18; Ru 0.00 -2.47 -1.18; Ru 0.00 1.64 -2.21; Ru 0.00 1.64 2.21; Ru -1.36 -0.61 -2.38; Ru -1.36 -0.60 2.38; Ru 1.36 -0.61 -2.38; Ru 1.36 -0.60 2.38; Ru -2.70 -2.46 1.18; Ru -2.70 -2.47 -1.17; Ru 2.71 -2.47 -1.17; Ru 2.71 -2.46 1.18; Ru -2.70 1.64 -2.20; Ru -2.70 1.64 2.20; Ru 2.71 1.64 -2.20; Ru 2.71 1.64 2.20; Ru 0.00 4.14 -1.34; Ru 0.00 4.14 1.34; Ru -4.05 2.27 0.00; Ru 4.06 -0.60 -2.37; Ru 4.06 -0.60 2.37; Ru -1.35 -3.07 -3.39; Ru -1.35 -3.07 3.40; Ru 1.36 -3.07 -3.39; Ru 1.36 -3.07 3.40; Ru -1.35 1.04 -4.48; Ru 1.36 1.04 -4.48; Ru -1.35 1.04 4.49; Ru 1.36 1.04 4.49; Ru 0.00 -1.21 -4.66; Ru 0.00 -1.21 4.66; Ru -2.70 4.14 1.34; Ru -2.71 4.14 -1.34; Ru -1.35 3.50 -3.52; Ru 1.36 3.50 -3.52; Ru -1.35 3.50 3.52; Ru 1.36 3.50 3.52; Ru -2.70 -1.21 4.67; Ru -2.70 -1.22 -4.67; Ru 2.71 -1.22 -4.67; Ru 2.71 -1.21 4.67; Ru 4.06 -3.06 -3.39; Ru 4.06 -3.06 3.39; Ru -4.05 1.04 -4.48; Ru -4.05 1.04 4.49; Ru -4.05 3.49 3.52; Ru -4.06 3.49 -3.52; Ru 0.00 2.88 -5.81; Ru 0.00 2.88 5.81; Ru 0.00 -3.70 -5.62; Ru 0.01 -3.70 5.62; Ru 0.00 0.42 -6.73; Ru 0.01 0.42 6.73; Ru -5.40 4.14 1.34; Ru -5.41 4.14 -1.34; Ru -2.71 2.88 -5.81; Ru 2.71 2.88 -5.81; Ru -2.70 2.88 5.81; Ru 2.71 2.88 5.81; Ru 2.71 -3.70 -5.62; Ru 2.71 -3.70 5.62; Ru -2.70 0.42 -6.73; Ru -2.70 0.42 6.74; Ru 2.71 0.42 -6.74; Ru 2.71 0.42 6.74; Ru -1.35 -1.84 -6.92; Ru 1.35 -1.84 -6.92; Ru -1.35 -1.84 6.92; Ru 1.36 -1.84 6.92; Ru 4.06 -1.84 -6.92; Ru 4.06 -1.83 6.92; Ru -1.35 2.26 -8.05; Ru 1.35 2.26 -8.05; Ru -1.35 2.26 8.06; Ru 1.36 2.26 8.06; Ru 5.41 -3.70 -5.62; Ru 5.41 -3.70 5.63; Ru -1.35 -4.33 -7.88; Ru -1.35 -4.33 7.88; Ru 1.36 -4.33 -7.88; Ru 1.36 -4.33 7.88; Ru -1.35 -0.20 -9.02; Ru 1.36 -0.20 -9.02; Ru -1.35 -0.19 9.02; Ru 1.36 -0.19 9.02; Ru -4.06 2.26 -8.05; Ru -4.05 2.26 8.06; Ru 0.00 -2.48 -9.15; Ru 0.00 -2.47 9.15; Ru -2.70 -2.48 -9.15; Ru -2.70 -2.47 9.15; Ru 2.71 -2.48 -9.15; Ru 2.71 -2.48 9.15; Ru 4.06 -4.33 -7.87; Ru 4.06 -4.32 7.88; Ru 4.06 -0.20 -9.01; Ru 4.06 -0.19 9.02; Ru 0.00 1.66 -10.33; Ru 0.00 1.66 10.33; Ru -2.70 1.66 -10.33; Ru 2.71 1.66 -10.33; Ru -2.70 1.66 10.33; Ru 2.71 1.66 10.33; Ru -1.35 3.90 -10.17; Ru 1.36 3.90 -10.17; Ru -1.35 3.90 10.17; Ru 1.36 3.90 10.17; Ru 0.00 -0.84 -11.20; Ru 0.00 -0.84 11.21; Ru -2.70 -0.84 -11.20; Ru 2.71 -0.84 -11.20; Ru -2.70 -0.84 11.21; Ru 2.71 -0.84 11.21; Ru -4.05 3.90 -10.17; Ru -4.05 3.90 10.17; Ru -1.35 -3.08 -11.36; Ru 1.36 -3.08 -11.36; Ru -1.35 -3.08 11.36; Ru 1.36 -3.08 11.36; Ru 4.06 -3.08 -11.36; Ru 4.06 -3.08 11.36; Ru -1.35 1.03 -12.53; Ru 1.36 1.03 -12.53; Ru 0.00 3.30 -12.53; Ru -4.05 1.03 -12.53; Ru -2.70 3.30 -12.53; Ru -5.40 3.30 -12.53"}, "run_times": ["relaxations with the learned potential PET-MAD, which propose the guest's sites, 3 runs (96 to 132 atoms): 101 to 162 s each on 16 vCPUs (AMD EPYC, Intel Xeon).", "r²SCAN relaxation, 13 runs (96 to 132 atoms): 79 to 957 s each on 8 vCPUs (AMD EPYC, Intel Xeon).", "r²SCAN single point, with a search for lower electronic states, in the DFT code, 2 runs (96 atoms): 659 to 1,016 s each on 8 vCPUs (AMD EPYC).", "PBEsol stresses of the perfect crystal, for its lattice, in the DFT code (2 atoms): 13 s on 16 vCPUs (AMD EPYC).", "PBEsol single point, with a search for lower electronic states, in the DFT code, 2 runs (96 atoms): 295 to 507 s each on 8 vCPUs (AMD EPYC).", "RPBE stresses of the perfect crystal, for its lattice, in the DFT code (2 atoms): 13 s on 16 vCPUs (AMD EPYC).", "RPBE single point, with a search for lower electronic states, in the DFT code, 2 runs (96 atoms): 255 to 516 s each on 8 vCPUs (AMD EPYC).", "r²SCAN single point, with a search for lower electronic states, in the DFT code, 8 runs (132 atoms): 729 to 1,171 s each on 16 vCPUs (AMD EPYC).", "PBEsol single point, with a search for lower electronic states, in the DFT code (132 atoms): 352 s on 16 vCPUs (Intel Xeon).", "PBEsol single point, with a search for lower electronic states, in the DFT code, 4 runs (132 atoms): 21 to 37 s each on one H200.", "RPBE single point, with a search for lower electronic states, in the DFT code (132 atoms): 532 s on 16 vCPUs (AMD EPYC).", "RPBE single point, with a search for lower electronic states, in the DFT code, 4 runs (132 atoms): 25 to 38 s each on one H200.", "r²SCAN relaxation, 4 runs (132 atoms): 338 to 473 s each on 16 vCPUs (AMD EPYC, Intel Xeon).", "r²SCAN relaxation, 2 runs (132 atoms): 18 to 22 s each on one H200.", "r²SCAN single point, with a search for lower electronic states, in the DFT code, in which at least one calculation stopped for want of memory (132 atoms): 4,248 s on 16 vCPUs (AMD EPYC).", "r²SCAN single point, with a search for lower electronic states, in the DFT code, 4 runs (132 atoms): 130 to 178 s each on one H200."]}